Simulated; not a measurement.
{"formula": "EuPdAt4O12", "space_group": "C2", "property": "plasma frequency and Fermi velocity", "method": {"name": "r²SCAN", "program": "The DFT code and BoltzTraP2 26.3.1", "known_error": "In our tests on 28 metals, its plasma frequencies missed the measured ones by 13% in the median and were mostly too high, most of all in the magnets Fe and FeSn, at 1.7 and 2.6 times the measured."}, "notes": ["BoltzTraP2 interpolated the bands from 1094 irreducible k-points. The sums over the Fermi surface are at 300 K, without spin–orbit coupling. The plasma frequency is Drude's, unscreened. All electrons are taken to have one mean free path λ, which isn't calculated. Correlations that make electrons heavier are left out.", "These are the figures of the magnetic order that is given, and can change much with that order.", "The remaining notes are on the crystal's structure and ground state.", "Nearly all the compounds of At from which the hull is built are copies of like elements' compounds, so a missing competing phase is likelier than usual.", "r²SCAN puts Eu's filled 4f levels too high, which narrows the gap of a compound of divalent Eu or closes it, and its volume can be 5% too small. Spin–orbit coupling, left out unless a result names it, is strong in At. In our r²SCAN tests it raised four astatides' formation energies by 0.2 eV per At atom, lowered KAtF₄'s by as much, and narrowed the astatides' gaps by up to 0.9 eV.", "Without a U, r²SCAN can turn an insulating oxide or halide with moments into a metal.", "r²SCAN can choose the wrong magnetic order in a metal."], "caution": "The crystal's structure or ground state is in some doubt; see the notes after the results.", "structure": {"cell": {"a": 13.074, "b": 5.488, "c": 7.838, "beta": 109.21}, "sites": [["Eu", "2a", 0, 0, 0], ["Pd", "2b", 0, 0.8265, 0.5], ["At", "4c", 0.1584, 0.5111, 0.3108], ["At", "4c", 0.1768, 0.5123, 0.8325], ["O", "4c", 0.0126, 0.3706, 0.2079], ["O", "4c", 0.0963, 0.83, 0.3475], ["O", "4c", 0.1213, 0.8372, 0.7325], ["O", "4c", 0.1582, 0.694, 0.0748], ["O", "4c", 0.1769, 0.3846, 0.5841], ["O", "4c", 0.1807, 0.1887, 0.1012]], "relaxed_in": "r²SCAN", "starting_structure": "a guess, made by putting other elements into another crystal's structure, with its cell estimated from like compounds, by learned potentials and a fit to DFT's volumes"}, "values": {"plasma_frequency_eV": 0.95, "rms_fermi_velocity_1e5_m_per_s": 1.1, "resistivity_times_mean_free_path_1e-16_ohm_m2": 116, "lowest_plasma_frequency_eV": 0.52, "highest_plasma_frequency_eV": 1.25, "resistivity_times_mean_free_path_along_best_axis_1e-16_ohm_m2": 75.4, "resistivity_times_mean_free_path_along_worst_axis_1e-16_ohm_m2": 329, "spin_polarisation_of_current_percent": -39}, "ground_state": {"method": "r²SCAN", "program": "dft", "energy_above_hull_meV_per_atom": 53, "magnetic_order": "ferromagnetic", "kind_of_order_is_decided_in_this_method": false}, "notes_on_the_results": {"notes": ["The plasma frequency is 1.25 eV at 6° from a, 0.95 along b and 0.52 at 6° from the normal to the ab plane, with a root mean square of 0.95.", "The resistivity times λ is 75.4 × 10⁻¹⁶ Ω m² at 6° from a, 105 along b and 329 at 6° from the normal to the ab plane, with a harmonic mean of 116.", "The mean plasma frequency is 0.53 eV for the majority spin and 0.80 eV for the minority spin, which add in squares. In these sums the two spins have 0.39 and 0.03 states per eV and atom, with root-mean-square velocities of 0.63 and 3.27 × 10⁵ m/s. With one relaxation time, the current's spin polarisation is 39%, in favour of the minority spin.", "The remaining notes are on the crystal's structure and ground state.", "The crystal's relaxation began in space group P1 with 18 atoms in the primitive cell, and ended within 0.03 Å of the higher symmetry of space group C2.", "The magnetic order is undecided, since the lowest states are too close to rank with confidence."]}, "run_times": {"this_property": ["r²SCAN single point with band energies, 6 runs (18 atoms, 378 k-points, spin-polarised): from 5.1 min (bands at 148 k-points) to 14 min (bands at 547 k-points) on 16 vCPUs, summing to 54 min.", "BoltzTraP2, band interpolation and Boltzmann transport, 3 runs (18 atoms, 9 bands): from 3 s (148 irreducible k-points) to 6 s (1,094 irreducible k-points) on 4 vCPUs, summing to 12 s.", "Together these used 15 vCPU-hours."]}}